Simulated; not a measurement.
{"series": "Guests between the atoms in GeSi3 (P-4m2)", "what_changes": "the guest", "about": "These values are gathered from the members' own records, and the series may have further members that aren't given here. A pair of members is compared in the methods that have both. The methods disagree on it if two put it in opposite orders, each by more than any stated margin, and it's otherwise too close to tell if one is within that margin. Signs are counted likewise. A percentage is null where the mean size is within the margin. Agreement between methods doesn't show that they're right.", "quantities": [{"quantity": "the donor level, at which it stops being positive, in eV below the conduction-band bottom", "methods_and_checks": ["Each member is one guest atom in a supercell at one k-point, corrected for the cell's size, and usually by a larger cell in r²SCAN, which in narrow gaps has four. With VASP its structures were searched for in PBEsol and relaxed in r²SCAN, with rVV10 where that is named. The hybrids HSE06 and DD-RSH-CAM, in our DFT code, start mainly from those and from each other's, and r²SCAN's levels are set against HSE06's band edges, so the three aren't independent. Spin–orbit coupling is left out. Where an element has several sites, members may be on different ones. A value that isn't settled is left out, and the members' own records have further doubts. On 104 measured levels r²SCAN was 14% of the gap off on average, which passed our mark. It missed on 3d metals on a site and in Ge. On 105 measured levels HSE06 was 13% of the gap off on average, which passed our mark. It missed on 3d metals on a site, on interstitials and in Ge. On 98 measured levels DD-RSH-CAM was 16% of the gap off on average, which passed our mark. It missed on 3d metals on a site, on interstitials, in Ge, on single acceptors, on interstitial hydrogen and on 3d metals. The tests of the method as it's run here weren't blind: the calculation, and our rules for which values count, were refined after results on those cases had been seen, though nothing was fitted to them. In earlier blind tests against measurement, all three passed our mark on hydrogen and missed it on single donors, and r²SCAN passed it on 3d metals and missed it on single acceptors. A level in the gap is never negative, so the tally of signs says nothing here."], "members": [{"member": "H", "note": "It is (+1/−1) in each method.", "r²SCAN": 0.33, "HSE06": 0.34, "DD-RSH-CAM": 0.34}, {"member": "Li", "note": "A hydrogen-like model gives it in each method.", "r²SCAN": 0.03, "HSE06": 0.03, "DD-RSH-CAM": 0.03}, {"member": "B", "note": "It is (+1/−1) in each method. It was also given starting structures that our other runs suggested, which other members may have lacked. At a charge of +1 it has taken one Si's site in r²SCAN, so the atom without a site is the host's.", "r²SCAN": 0.08, "HSE06": 0.09, "DD-RSH-CAM": 0.04}, {"member": "C", "r²SCAN": 0.67, "HSE06": 0.74, "DD-RSH-CAM": 0.68}, {"member": "N", "r²SCAN": 0.8, "HSE06": 0.78, "DD-RSH-CAM": 0.78}, {"member": "O", "note": "None is counted, though there may be one, in each method."}, {"member": "F", "note": "It is (+1/−1) in each method.", "r²SCAN": 0.35, "HSE06": 0.31, "DD-RSH-CAM": 0.21}, {"member": "Na", "note": "A hydrogen-like model gives it in each method.", "r²SCAN": 0.03, "HSE06": 0.03, "DD-RSH-CAM": 0.03}, {"member": "Mg", "note": "A hydrogen-like model gives it in r²SCAN. It isn't settled in HSE06 and DD-RSH-CAM.", "r²SCAN": 0.03}, {"member": "Al", "note": "A hydrogen-like model gives it in each method.", "r²SCAN": 0.03, "HSE06": 0.03, "DD-RSH-CAM": 0.03}, {"member": "P", "r²SCAN": 0.52, "HSE06": 0.45, "DD-RSH-CAM": 0.43}, {"member": "Ar", "note": "None was found in each method."}, {"member": "K", "note": "A hydrogen-like model gives it in each method.", "r²SCAN": 0.03, "HSE06": 0.03, "DD-RSH-CAM": 0.03}, {"member": "Ti", "note": "It isn't settled in HSE06 and DD-RSH-CAM. It has no larger supercell.", "r²SCAN": 0.06}, {"member": "Cr", "note": "A spread carrier makes it less sure in HSE06 and DD-RSH-CAM.", "r²SCAN": 0.02, "HSE06": 0.0, "DD-RSH-CAM": 0.01}, {"member": "Mn", "note": "It isn't settled in HSE06 and DD-RSH-CAM.", "r²SCAN": 0.19}, {"member": "Fe", "note": "It isn't settled in DD-RSH-CAM.", "r²SCAN": 0.6, "HSE06": 0.24}, {"member": "Co", "note": "It isn't settled in HSE06 and DD-RSH-CAM.", "r²SCAN": 0.15}, {"member": "Ni", "note": "None is counted, though there may be one, in r²SCAN and HSE06.", "DD-RSH-CAM": 0.02}, {"member": "Cu", "note": "It is probably shallower than is given in r²SCAN. A spread carrier makes it less sure in HSE06 and DD-RSH-CAM.", "r²SCAN": 0.15, "HSE06": 0.15, "DD-RSH-CAM": 0.09}, {"member": "Zn", "r²SCAN": 0.46, "HSE06": 0.4, "DD-RSH-CAM": 0.36}, {"member": "As", "r²SCAN": 0.48, "HSE06": 0.45, "DD-RSH-CAM": 0.45}, {"member": "Mo", "note": "None is counted, though there may be one, in r²SCAN."}, {"member": "Ru", "r²SCAN": 0.71, "HSE06": 0.78, "DD-RSH-CAM": 0.83}, {"member": "Pd", "note": "None is counted, though there may be one, in each method."}, {"member": "Ag", "note": "A hydrogen-like model gives it in r²SCAN. A spread carrier makes it less sure in HSE06 and DD-RSH-CAM.", "r²SCAN": 0.03, "HSE06": 0.03, "DD-RSH-CAM": 0.03}, {"member": "Ta", "r²SCAN": 0.42, "HSE06": 0.41, "DD-RSH-CAM": 0.41}, {"member": "W", "note": "None is counted, though there may be one, in r²SCAN.", "HSE06": 0.57, "DD-RSH-CAM": 0.56}, {"member": "Pt", "note": "None is counted, though there may be one, in each method."}, {"member": "Au", "note": "A spread carrier makes it less sure in HSE06. At a charge of −1 it has taken one Si's site in r²SCAN, so the atom without a site is the host's.", "r²SCAN": 0.19, "HSE06": 0.15, "DD-RSH-CAM": 0.19}]}, {"quantity": "the acceptor level, at which it turns negative, in eV above the valence-band top", "methods_and_checks": ["Each member is one guest atom in a supercell at one k-point, corrected for the cell's size, and usually by a larger cell in r²SCAN, which in narrow gaps has four. With VASP its structures were searched for in PBEsol and relaxed in r²SCAN, with rVV10 where that is named. The hybrids HSE06 and DD-RSH-CAM, in our DFT code, start mainly from those and from each other's, and r²SCAN's levels are set against HSE06's band edges, so the three aren't independent. Spin–orbit coupling is left out. Where an element has several sites, members may be on different ones. A value that isn't settled is left out, and the members' own records have further doubts. On 104 measured levels r²SCAN was 14% of the gap off on average, which passed our mark. It missed on 3d metals on a site and in Ge. On 105 measured levels HSE06 was 13% of the gap off on average, which passed our mark. It missed on 3d metals on a site, on interstitials and in Ge. On 98 measured levels DD-RSH-CAM was 16% of the gap off on average, which passed our mark. It missed on 3d metals on a site, on interstitials, in Ge, on single acceptors, on interstitial hydrogen and on 3d metals. The tests of the method as it's run here weren't blind: the calculation, and our rules for which values count, were refined after results on those cases had been seen, though nothing was fitted to them. In earlier blind tests against measurement, all three passed our mark on hydrogen and missed it on single donors, and r²SCAN passed it on 3d metals and missed it on single acceptors. A level in the gap is never negative, so the tally of signs says nothing here."], "members": [{"member": "H", "note": "It is (+1/−1) in each method.", "HSE06": 0.57, "DD-RSH-CAM": 0.53}, {"member": "Li", "note": "None was found in each method."}, {"member": "B", "note": "It is (+1/−1) in each method. It was also given starting structures that our other runs suggested, which other members may have lacked. At a charge of +1 it has taken one Si's site in r²SCAN, so the atom without a site is the host's.", "r²SCAN": 0.84, "HSE06": 0.82, "DD-RSH-CAM": 0.83}, {"member": "C", "r²SCAN": 0.88, "HSE06": 0.91, "DD-RSH-CAM": 0.86}, {"member": "N", "r²SCAN": 0.73, "HSE06": 0.76, "DD-RSH-CAM": 0.79}, {"member": "O", "note": "None is counted, though there may be one, in each method."}, {"member": "F", "note": "It is (+1/−1) in each method.", "r²SCAN": 0.58, "HSE06": 0.6, "DD-RSH-CAM": 0.65}, {"member": "Na", "note": "None was found in each method."}, {"member": "Mg", "note": "None is counted, though there may be one, in each method."}, {"member": "Al", "note": "None is counted, though there may be one, in each method."}, {"member": "P", "HSE06": 0.54, "DD-RSH-CAM": 0.51}, {"member": "Ar", "note": "None was found in each method."}, {"member": "K", "note": "None was found in each method."}, {"member": "Ti", "note": "None was found in r²SCAN. None is counted, though there may be one, in HSE06 and DD-RSH-CAM. It has no larger supercell."}, {"member": "Cr", "note": "None was found in HSE06 and DD-RSH-CAM. None is counted, though there may be one, in r²SCAN."}, {"member": "Mn", "note": "None was found in r²SCAN. None is counted, though there may be one, in HSE06 and DD-RSH-CAM."}, {"member": "Fe", "note": "None was found in HSE06. None is counted, though there may be one, in r²SCAN and DD-RSH-CAM."}, {"member": "Co", "note": "None was found in r²SCAN. None is counted, though there may be one, in HSE06 and DD-RSH-CAM."}, {"member": "Ni", "note": "None was found in DD-RSH-CAM. None is counted, though there may be one, in r²SCAN and HSE06."}, {"member": "Cu", "note": "None was found in each method."}, {"member": "Zn", "note": "None is counted, though there may be one, in each method."}, {"member": "As", "r²SCAN": 0.6, "DD-RSH-CAM": 0.56}, {"member": "Mo", "note": "None was found in HSE06 and DD-RSH-CAM. None is counted, though there may be one, in r²SCAN."}, {"member": "Ru", "note": "None was found in each method."}, {"member": "Pd", "note": "None is counted, though there may be one, in each method."}, {"member": "Ag", "note": "None was found in each method."}, {"member": "Ta", "note": "None was found in HSE06 and DD-RSH-CAM. None is counted, though there may be one, in r²SCAN."}, {"member": "W", "note": "None was found in HSE06 and DD-RSH-CAM. None is counted, though there may be one, in r²SCAN."}, {"member": "Pt", "note": "None is counted, though there may be one, in each method."}, {"member": "Au", "note": "A spread carrier makes it less sure in HSE06. At a charge of −1 it has taken one Si's site in r²SCAN, so the atom without a site is the host's.", "r²SCAN": 0.9, "HSE06": 0.83, "DD-RSH-CAM": 0.81}]}, {"quantity": "formation energy from the elements at 0 K, with the Fermi level in mid-gap, in eV", "methods_and_checks": ["The guest comes from its element at 0 K, and any atom that it replaces returns to its own, so no compound limits their chemical potentials. The Fermi level is in the middle of HSE06's gap, and each method has its own lowest charge there. The elements have r²SCAN's structures and magnetic orders in each method, but for weak moments and moves worth under 0.05 eV, and any change that r²SCAN found in a larger supercell is added in each. Unless it's noted otherwise, the r²SCAN and rev-vdW-DF2 values are VASP's, shifted by our DFT code's difference from it on single points in r²SCAN. The HSE06 value comes from the same code and supercells as its levels, with no dispersion forces. The rev-vdW-DF2 value comes from single points in VASP on r²SCAN's structures and spins, at each charge within 0.5 eV of the lowest in r²SCAN. HSE06's and rev-vdW-DF2's formation energies haven't been checked against measurements."], "members": [{"member": "H", "note": "The charge in mid-gap is +1 in r²SCAN, +1 in HSE06, −1 in rev-vdW-DF2.", "r²SCAN": 1.36, "HSE06": 1.39, "rev-vdW-DF2": 1.38}, {"member": "Li", "r²SCAN": -0.1, "HSE06": -0.09, "rev-vdW-DF2": -0.07}, {"member": "B", "note": "It was also given starting structures that our other runs suggested, which other members may have lacked. At a charge of +1 it has taken one Si's site in r²SCAN, so the atom without a site is the host's.", "r²SCAN": 3.53, "HSE06": 3.58, "rev-vdW-DF2": 3.15}, {"member": "C", "r²SCAN": 3.39, "HSE06": 3.54, "rev-vdW-DF2": 3.24}, {"member": "N", "r²SCAN": 1.14, "HSE06": 1.35, "rev-vdW-DF2": 1.03}, {"member": "O", "r²SCAN": -2.83, "HSE06": -2.66, "rev-vdW-DF2": -2.72}, {"member": "F", "note": "The charge in mid-gap is +1 in r²SCAN, +1 in HSE06, −1 in rev-vdW-DF2.", "r²SCAN": -1.91, "HSE06": -1.79, "rev-vdW-DF2": -1.9}, {"member": "Na", "r²SCAN": 1.3, "HSE06": 1.43, "rev-vdW-DF2": 1.43}, {"member": "Mg", "r²SCAN": 1.77, "HSE06": 1.83, "rev-vdW-DF2": 1.79}, {"member": "Al", "r²SCAN": 2.71, "HSE06": 2.73, "rev-vdW-DF2": 2.48}, {"member": "P", "note": "The charge in mid-gap is 0 in r²SCAN, +1 in HSE06, +1 in rev-vdW-DF2.", "r²SCAN": 3.23, "HSE06": 3.23, "rev-vdW-DF2": 3.0}, {"member": "Ar", "r²SCAN": 6.14, "HSE06": 6.07, "rev-vdW-DF2": 5.51}, {"member": "K", "r²SCAN": 3.86, "HSE06": 3.96, "rev-vdW-DF2": 3.55}, {"member": "Ti", "note": "It has no larger supercell."}, {"member": "Cr", "note": "HSE06's value rests on elemental Cr, and a hybrid is poorly suited to a magnetic metal.", "r²SCAN": 1.67, "HSE06": 1.43, "rev-vdW-DF2": 2.05}, {"member": "Mn", "r²SCAN": 1.49, "rev-vdW-DF2": 1.74}, {"member": "Fe", "note": "The charge in mid-gap is 0 in r²SCAN, +1 in HSE06, 0 in rev-vdW-DF2. HSE06's value rests on elemental Fe, and a hybrid is poorly suited to a magnetic metal.", "r²SCAN": 1.67, "HSE06": 1.49, "rev-vdW-DF2": 1.62}, {"member": "Co", "note": "The charge in mid-gap is +1 in r²SCAN, 0 in rev-vdW-DF2.", "r²SCAN": 1.36, "rev-vdW-DF2": 1.58}, {"member": "Ni", "note": "HSE06's value rests on elemental Ni, and a hybrid is poorly suited to a magnetic metal.", "r²SCAN": 0.88, "HSE06": 0.72, "rev-vdW-DF2": 0.87}, {"member": "Cu", "r²SCAN": 1.5, "HSE06": 1.33, "rev-vdW-DF2": 1.49}, {"member": "Zn", "note": "The charge in mid-gap is +1 in r²SCAN, +1 in HSE06, 0 in rev-vdW-DF2.", "r²SCAN": 2.38, "HSE06": 2.46, "rev-vdW-DF2": 2.19}, {"member": "As", "note": "The charge in mid-gap is 0 in r²SCAN, +1 in HSE06, +1 in rev-vdW-DF2.", "r²SCAN": 3.83, "HSE06": 3.75, "rev-vdW-DF2": 3.54}, {"member": "Mo", "note": "HSE06's value rests on elemental Mo, and a hybrid is poorly suited to a metal with partly filled d bands.", "r²SCAN": 2.52, "HSE06": 2.5, "rev-vdW-DF2": 2.49}, {"member": "Ru", "note": "HSE06's value rests on elemental Ru, and a hybrid is poorly suited to a metal with partly filled d bands.", "r²SCAN": 1.79, "HSE06": 1.51, "rev-vdW-DF2": 1.99}, {"member": "Pd", "note": "HSE06's value rests on elemental Pd, and a hybrid is poorly suited to a metal with partly filled d bands.", "r²SCAN": 0.84, "HSE06": 0.49, "rev-vdW-DF2": 0.84}, {"member": "Ag", "r²SCAN": 2.32, "HSE06": 2.26, "rev-vdW-DF2": 2.25}, {"member": "Ta", "note": "HSE06's value rests on elemental Ta, and a hybrid is poorly suited to a metal with partly filled d bands.", "r²SCAN": 3.1, "HSE06": 3.15, "rev-vdW-DF2": 3.05}, {"member": "W", "note": "HSE06's value rests on elemental W, and a hybrid is poorly suited to a metal with partly filled d bands.", "r²SCAN": 3.53, "HSE06": 3.66, "rev-vdW-DF2": 3.5}, {"member": "Pt", "note": "HSE06's value rests on elemental Pt, and a hybrid is poorly suited to a metal with partly filled d bands.", "r²SCAN": 1.23, "HSE06": 1.03, "rev-vdW-DF2": 1.38}, {"member": "Au", "note": "At a charge of −1 it has taken one Si's site in r²SCAN, so the atom without a site is the host's.", "r²SCAN": 2.66, "HSE06": 2.68, "rev-vdW-DF2": 2.68}]}, {"quantity": "its charge with the Fermi level in mid-gap", "methods_and_checks": ["Each member is one guest atom in a supercell at one k-point, corrected for the cell's size, and usually by a larger cell in r²SCAN, which in narrow gaps has four. With VASP its structures were searched for in PBEsol and relaxed in r²SCAN, with rVV10 where that is named. The hybrids HSE06 and DD-RSH-CAM, in our DFT code, start mainly from those and from each other's, and r²SCAN's levels are set against HSE06's band edges, so the three aren't independent. Spin–orbit coupling is left out. Where an element has several sites, members may be on different ones. A value that isn't settled is left out, and the members' own records have further doubts. On 104 measured levels r²SCAN was 14% of the gap off on average, which passed our mark. It missed on 3d metals on a site and in Ge. On 105 measured levels HSE06 was 13% of the gap off on average, which passed our mark. It missed on 3d metals on a site, on interstitials and in Ge. On 98 measured levels DD-RSH-CAM was 16% of the gap off on average, which passed our mark. It missed on 3d metals on a site, on interstitials, in Ge, on single acceptors, on interstitial hydrogen and on 3d metals. The tests of the method as it's run here weren't blind: the calculation, and our rules for which values count, were refined after results on those cases had been seen, though nothing was fitted to them. In earlier blind tests against measurement, all three passed our mark on hydrogen and missed it on single donors, and r²SCAN passed it on 3d metals and missed it on single acceptors. In the tallies, a charge of 0 or two equal charges count as too close to tell."], "members": [{"member": "H", "r²SCAN": 1.0, "HSE06": 1.0, "DD-RSH-CAM": 1.0}, {"member": "Li", "r²SCAN": 1.0, "HSE06": 1.0, "DD-RSH-CAM": 1.0}, {"member": "B", "note": "It was also given starting structures that our other runs suggested, which other members may have lacked. At a charge of +1 it has taken one Si's site in r²SCAN, so the atom without a site is the host's.", "r²SCAN": 1.0, "HSE06": 1.0, "DD-RSH-CAM": 1.0}, {"member": "C", "r²SCAN": 0.0, "HSE06": 0.0, "DD-RSH-CAM": 0.0}, {"member": "N", "r²SCAN": 0.0, "HSE06": 0.0, "DD-RSH-CAM": 0.0}, {"member": "O", "r²SCAN": 0.0, "HSE06": 0.0, "DD-RSH-CAM": 0.0}, {"member": "F", "r²SCAN": 1.0, "HSE06": 1.0, "DD-RSH-CAM": 1.0}, {"member": "Na", "r²SCAN": 1.0, "HSE06": 1.0, "DD-RSH-CAM": 1.0}, {"member": "Mg", "r²SCAN": 2.0, "HSE06": 2.0, "DD-RSH-CAM": 2.0}, {"member": "Al", "r²SCAN": 1.0, "HSE06": 1.0, "DD-RSH-CAM": 1.0}, {"member": "P", "r²SCAN": 0.0, "HSE06": 1.0, "DD-RSH-CAM": 1.0}, {"member": "Ar", "r²SCAN": 0.0, "HSE06": 0.0, "DD-RSH-CAM": 0.0}, {"member": "K", "r²SCAN": 1.0, "HSE06": 1.0, "DD-RSH-CAM": 1.0}, {"member": "Ti", "note": "It has no larger supercell.", "r²SCAN": 1.0}, {"member": "Cr", "r²SCAN": 1.0, "HSE06": 1.0, "DD-RSH-CAM": 1.0}, {"member": "Mn", "r²SCAN": 1.0, "DD-RSH-CAM": 2.0}, {"member": "Fe", "r²SCAN": 0.0, "HSE06": 1.0}, {"member": "Co", "r²SCAN": 1.0}, {"member": "Ni", "r²SCAN": 0.0, "HSE06": 0.0, "DD-RSH-CAM": 1.0}, {"member": "Cu", "r²SCAN": 1.0, "HSE06": 1.0, "DD-RSH-CAM": 1.0}, {"member": "Zn", "r²SCAN": 1.0, "HSE06": 1.0, "DD-RSH-CAM": 1.0}, {"member": "As", "r²SCAN": 0.0, "HSE06": 1.0, "DD-RSH-CAM": 0.0}, {"member": "Mo", "r²SCAN": 0.0, "HSE06": 0.0, "DD-RSH-CAM": 0.0}, {"member": "Ru", "r²SCAN": 0.0, "HSE06": 0.0, "DD-RSH-CAM": 0.0}, {"member": "Pd", "r²SCAN": 0.0, "HSE06": 0.0, "DD-RSH-CAM": 0.0}, {"member": "Ag", "r²SCAN": 1.0, "HSE06": 1.0, "DD-RSH-CAM": 1.0}, {"member": "Ta", "r²SCAN": 1.0, "HSE06": 1.0, "DD-RSH-CAM": 1.0}, {"member": "W", "r²SCAN": 0.0, "HSE06": 0.0, "DD-RSH-CAM": 0.0}, {"member": "Pt", "r²SCAN": 0.0, "HSE06": 0.0, "DD-RSH-CAM": 0.0}, {"member": "Au", "note": "At a charge of −1 it has taken one Si's site in r²SCAN, so the atom without a site is the host's.", "r²SCAN": 1.0, "HSE06": 1.0, "DD-RSH-CAM": 1.0}], "agreement": {"all methods": {"on_each_member's_sign": {"agree": 15, "disagree": 0, "too_close_to_tell": 13}, "on_each_pair's_order": {"agree": 155, "disagree": 1, "too_close_to_tell": 221}}, "HSE06 against r²SCAN": {"on_each_member's_sign": {"agree": 14, "disagree": 0, "too_close_to_tell": 13}, "on_each_pair's_order": {"agree": 156, "disagree": 0, "too_close_to_tell": 195}, "mean_difference": 0.111, "mean_absolute_difference_as_percent_of_the_mean_size": 20.0, "mean_absolute_difference_in_changes_between_members_as_percent_of_their_mean_size": 34.6}, "DD-RSH-CAM against r²SCAN": {"on_each_member's_sign": {"agree": 15, "disagree": 0, "too_close_to_tell": 12}, "on_each_pair's_order": {"agree": 167, "disagree": 0, "too_close_to_tell": 184}, "mean_difference": 0.111, "mean_absolute_difference_as_percent_of_the_mean_size": 18.8, "mean_absolute_difference_in_changes_between_members_as_percent_of_their_mean_size": 35.0}}}, {"quantity": "the distance from the guest to its nearest atom at that charge, in Å", "methods_and_checks": ["It is VASP's, in the first supercell, after a search in PBEsol, and wasn't checked against measurement. Each functional relaxes from the last one's structure, and stops once it's predicted to gain under 8 meV more (16 in r²SCAN, after its first step), so distances may be a few hundredths of an Å off its own minimum, or still the last one's."], "members": [{"member": "H", "r²SCAN": 1.58}, {"member": "Li", "r²SCAN": 2.47}, {"member": "B", "note": "It was also given starting structures that our other runs suggested, which other members may have lacked. At a charge of +1 it has taken one Si's site in r²SCAN, so the atom without a site is the host's.", "r²SCAN": 2.04}, {"member": "C", "r²SCAN": 1.75}, {"member": "N", "r²SCAN": 1.74}, {"member": "O", "r²SCAN": 1.63}, {"member": "F", "r²SCAN": 1.77}, {"member": "Na", "r²SCAN": 2.54}, {"member": "Mg", "r²SCAN": 2.53}, {"member": "Al", "r²SCAN": 2.48}, {"member": "P", "r²SCAN": 2.17}, {"member": "Ar", "r²SCAN": 2.55}, {"member": "K", "r²SCAN": 2.6}, {"member": "Ti", "note": "It has no larger supercell.", "r²SCAN": 2.49}, {"member": "Cr", "r²SCAN": 2.49}, {"member": "Mn", "r²SCAN": 2.45}, {"member": "Fe", "r²SCAN": 2.36}, {"member": "Co", "r²SCAN": 2.41}, {"member": "Ni", "r²SCAN": 2.28}, {"member": "Cu", "r²SCAN": 2.44}, {"member": "Zn", "r²SCAN": 2.46}, {"member": "As", "r²SCAN": 2.25}, {"member": "Mo", "r²SCAN": 2.43}, {"member": "Ru", "r²SCAN": 2.44}, {"member": "Pd", "r²SCAN": 2.43}, {"member": "Ag", "r²SCAN": 2.5}, {"member": "Ta", "r²SCAN": 2.44}, {"member": "W", "r²SCAN": 2.42}, {"member": "Pt", "r²SCAN": 2.36}, {"member": "Au", "note": "At a charge of −1 it has taken one Si's site in r²SCAN, so the atom without a site is the host's.", "r²SCAN": 2.41}]}]}